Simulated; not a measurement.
{"formula": "Sr2AuAl6Si4", "space_group": "R-3m", "property": "Bader charges", "method": {"name": "r²SCAN, with Bader's analysis of the density", "program": "our DFT code", "known_error": "In our tests on over 100 crystals, our DFT code's and VASP's mean charges of an element differed by 0.01 e in the median, and by about 0.3 e at most, in perchlorates, where our DFT code's match a calculation with all the electrons."}, "notes": ["Sites are numbered by element in the order of the structure's list, and are given only where an element's atoms differ by 0.05 e or more.", "A Bader charge is not an oxidation state: in a salt it's usually smaller, and in an alloy it also counts how the atoms share the space.", "Our own script averages the atoms' charges, and gives any maximum of the density on a bond between two like atoms of a non-metal or metalloid to those atoms.", "Electrons between the atoms, as in an electride, count as an atom's unless the density has a maximum there.", "The values leave out spin–orbit coupling."], "structure": {"cell": {"a": 4.187, "c": 55.436}, "sites": [["Sr", "6c", 0, 0, 0.4327], ["Au", "3a", 0, 0, 0], ["Al", "6c", 0, 0, 0.0475], ["Al", "6c", 0, 0, 0.1835], ["Al", "6c", 0, 0, 0.317], ["Si", "6c", 0, 0, 0.1368], ["Si", "6c", 0, 0, 0.2713]], "relaxed_in": "r²SCAN", "starting_structure": "a guess, made by putting other elements into another crystal's structure, and relaxing or resizing it with learned potentials"}, "values": {"mean_charges_e": {"Sr": 1.38, "Au": -3.77, "Al": 1.84, "Si": -2.51}, "charges_of_unlike_sites_e": {"Al1": 1.8, "Al2": 1.82, "Al3": 1.89}, "mean_basin_volumes_Å3": {"Sr": 19.7, "Au": 38.4, "Al": 8.5, "Si": 38.0}}, "ground_state": {"method": "r²SCAN", "program": "our DFT code", "energy_above_hull_meV_per_atom": 0, "magnetic_order": "none"}, "run_times": {"this_property": ["Our DFT code, r²SCAN single point with Bader charges (13 atoms, 361 k-points): 28 s on 4 vCPUs (AMD EPYC)."]}}